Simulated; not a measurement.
{"capacitor": "A film of polar (Pca2₁) ZrO₂ (111), 6 cation planes thick, at the polar bulk's lattice, between Ru(0001) electrodes, polarised upwards, with one O vacancy just under cation plane 6 (by its place in the cubic fluorite), on a site that is threefold in the bulk", "model": "It's a periodic stack at 0 K, which starts as one domain with abrupt, coherent interfaces, though the search may move their outermost anions. One slab of the electrode joins the film's top to the next image's bottom, which shorts the capacitor. The cell's area is 45.7 Å², each plane has 4 of the film's cations, and the electrodes are strained onto it. Unless a change is named, the film starts stoichiometric, with each face ending in a whole plane of O, one for each outermost cation. Its polar axis is at about 55° to its normal. Polarisation is counted from the cubic fluorite's, with every O kept between its two planes of cations.", "method": "Plane-wave PAW DFT in VASP 6.6.1 at 520 eV, with 4 irreducible k-points, Gaussian smearing of 0.15 eV and no spin. For each face the learned potential PET-MAD proposed structures, from a basin-hopping search of the registry and the outermost atoms' places, at one orientation of the electrode. Where it found several low ones, they were ranked by three DFT steps each, in a film of 4 cation planes whose middle was held as in the bulk. The whole stack's atoms and its third cell vector were then relaxed in r²SCAN+rVV10, with PET-MAD proposing the steps. Every other method is a single point on that structure. In that relaxed stack PET-MAD tried 2 anions to take. After three DFT steps its best starts had 0.00 eV and 0.07 eV (from the unrelaxed site) over the one that was relaxed in r²SCAN+rVV10, as a neutral cell. The defect repeats every 46 Å² (2.2×10¹⁴ cm⁻²), with its nearest image 7.2 Å away. A defect can trade electrons with the electrodes, and a charged one is then a sheet of charge, which can cost more than a dilute one would. The O goes to O₂ at 0 K, with no zero-point energy or correction of the molecule's binding. Where atoms took each other's sites, the defect is given where it ended. The emptied site is carried with the cation planes beside it. The bands' shifts are those of the electrostatic potential at the cations. A barrier is the distance from the Fermi level to the film's band edge, extrapolated to its outermost cations along the straight line of the electrostatic potential at its middle's atoms, whose slope is the field. In a polar (001) fluorite that line is fitted with a tail from each face, which falls to 31% a plane, so its field is the one that the middle would have without the faces' distortions. r²SCAN+rVV10's edges are those of a crystal that repeats the film's middle, on a Γ-centred mesh and without spin–orbit coupling. A layer's offset is null where it lacks a fifth or more of the bulk's anions.", "known_errors": "These energies have no measured values to be checked against. Faces of nearly the same energy can have very different barriers, and the search can miss a lower one. Between HfO₂, Hf₀.₅Zr₀.₅O₂ and ZrO₂ on one electrode, beyond the usual shift between those films, 30% of the barriers differed by over 0.25 eV (14% of their mean), and the worst by 2.5 eV, which can reverse the change on switching. So such a difference may come from the face that was found, and not from the film or electrode.", "numerical_checks": "The relaxation took 5 DFT points, and left a largest force of 0.017 eV/Å. A single point with spin ended with no moment over 0.05 µB.", "the_film's_bulk": {"lattice": "stress-free", "atoms_in_its_cell": 12, "that_cell's_r²SCAN+rVV10_edges_A": [5.269, 5.059, 5.081], "angles_deg": [90.0, 90.0, 90.0], "gaps_eV": {"r²SCAN+rVV10": 4.39, "PBEsol": 3.83, "LDA": 3.79, "RPBE": 3.93, "TASK": 5.1, "HSE06": 5.53}, "the_polar_phase's_r²SCAN+rVV10_polarisation_across_the_film_uC_per_cm2": 31.7, "its_PBEsol_optical_permittivity": 5.53}, "the_electrodes": {"crystal": "hcp Ru", "face": "Ru(0001)", "r²SCAN+rVV10_bulk_a_b_c_A": [2.699, 2.699, 4.255], "principal_strains_to_fit_the_film_percent": [3.1, 0.4], "atomic_planes": 6, "atoms_in_its_first_plane": {"Ru": 7}}, "energy_to_make_it_eV": {"r²SCAN+rVV10": 4.99, "PBEsol": 4.48, "LDA": 4.88, "RPBE": 4.12, "the_methods_agree_in_sign": "yes", "PBEsol_on_a_finer_k-mesh": 4.49}, "without_the_defect": {"outcome": "It stays polar, with 112% of the bulk's polarisation across its middle.", "r²SCAN+rVV10_barriers_at_the_bottom_and_top_eV": {"for_electrons": [1.63, 1.86], "for_holes": [2.75, 2.52]}, "r²SCAN+rVV10_upward_field_MV_per_cm": 1.5}, "r²SCAN+rVV10_surroundings": {"the_emptied_site": {"height_above_the_bottom_cation_plane_A": 13.51, "its_nearest_atoms_before_A": "Zr 2.00; Zr 2.10; Zr 2.29; O 2.49; O 2.59; O 2.68; O 2.78; O 2.81", "and_after_A": "O 2.18; Zr 2.19; O 2.19; Zr 2.24; O 2.49; Zr 2.50; O 2.60; O 2.74"}, "electrons_that_the_electrode's_own_atoms_gain_at_the_bottom_and_top_by_Bader": [0.09, 0.52], "cation_planes_from_the_bottom": {"height_A": [0.0, 2.98, 5.95, 8.91, 11.88, 14.91], "cations'_offset_above_their_layer's_anions_A": [0.14, 0.16, 0.15, 0.15, 0.15, 0.42], "that_offset_in_the_bulk_A": [0.17, 0.17, 0.17, 0.17, 0.17, 0.17], "states_at_the_Fermi_level_per_eV_and_cation": [0.09, 0.005, 0.00033, 0.00046, 0.0083, 0.12], "cations'_mean_Bader_charge_e": [2.57, 2.68, 2.68, 2.68, 2.67, 2.4], "that_offset_without_the_defect_A": [0.17, 0.19, 0.18, 0.19, 0.18, 0.23], "the_defect's_shift_of_the_bands_against_the_Fermi_level_eV": [-0.07, -0.2, -0.33, -0.41, -0.5, 0.09]}}, "r²SCAN+rVV10_structure": {"formula": "O47Zr24Ru42", "cell_A": [[-3.504, 6.256, 0.0], [-7.305, 0.0, 0.0], [2.072, 1.756, 30.785]], "only_these_atoms_are_printed": "those within 4.5 Å of the defect", "the_emptied_site_x_y_z_A": [-3.98, 2.87, 13.51], "atoms_x_y_z_A": "O -3.16 2.12 9.49; O -4.31 3.84 10.97; O -3.07 0.10 11.01; O -8.84 3.37 11.17; Zr -3.21 2.12 11.55; Zr -7.04 2.25 11.86; O -5.13 1.38 11.88; Zr -8.43 5.41 12.01; Zr -4.91 5.49 12.08; O -6.68 4.26 12.47; O -1.57 1.38 12.70; O -2.97 5.18 12.88; O -7.85 6.05 13.95; O -6.67 2.12 13.97; O -5.16 5.57 14.16; O -8.71 3.55 14.29; Zr -1.18 1.35 14.80; Zr -6.85 4.32 14.80; Zr -3.20 4.33 14.93; Zr -5.07 1.30 15.12; O -3.07 1.93 15.27; O -5.00 3.41 15.36; O -6.93 0.07 15.51; Ru -2.78 1.77 17.44; Ru -4.88 3.53 17.49"}, "notes_on_the_results": {"doubts": ["At one face or both, the electrode's atoms moved by a median of up to 0.5 Å against the film, so the energy includes its sliding or rearranging."]}, "run_times": ["r²SCAN+rVV10 relaxation of the film's bulk crystal in VASP (12 atoms): 715 s on 32 vCPUs (AMD EPYC).", "r²SCAN+rVV10, PBEsol, LDA, RPBE, TASK band edges of the film's bulk crystal in VASP (12 atoms): 106 s on 32 vCPUs (AMD EPYC).", "HSE06 band edges of the film's bulk crystal in VASP (12 atoms): 2,530 s on 32 vCPUs (AMD EPYC).", "r²SCAN+rVV10 Berry phases and PBEsol optical permittivity of the film's bulk crystal in VASP (12 atoms): 964 s on 32 vCPUs (AMD EPYC).", "r²SCAN+rVV10 relaxation of an electrode's bulk crystal in VASP (2 atoms): 217 s on 16 vCPUs (AMD EPYC).", "r²SCAN+rVV10 relaxation and single points of a molecule in VASP (2 atoms): 313 s on 16 vCPUs (AMD EPYC).", "search for an interface's structure with the learned potential PET-MAD, 2 runs (78 atoms): 400 to 442 s each on 32 vCPUs (AMD EPYC).", "first relaxation of a capacitor with the learned potential PET-MAD, 5 runs (90 to 114 atoms): 13 to 20 s each on 8 vCPUs (AMD EPYC, Intel Xeon).", "r²SCAN+rVV10 relaxation of a capacitor in VASP, with steps from PET-MAD, 8 runs (90 to 114 atoms): 1,724 to 3,475 s each on 32 vCPUs (AMD EPYC, Intel Xeon).", "search for a defect's site with the learned potential PET-MAD (114 atoms): 218 s on 32 vCPUs (Intel Xeon).", "r²SCAN+rVV10 single point of a capacitor in VASP, with Bader charges by critic2, 2 runs (113 to 114 atoms): 679 to 1,140 s each on 32 vCPUs (AMD EPYC).", "PBEsol, LDA, RPBE single points of a capacitor in VASP, 2 runs (113 to 114 atoms): 751 to 1,164 s each on 32 vCPUs (AMD EPYC).", "PBEsol single point of a capacitor in VASP, 2 runs (113 to 114 atoms): 878 to 897 s each on 32 vCPUs (AMD EPYC).", "r²SCAN+rVV10 single point of a capacitor with spin in VASP, 2 runs (113 to 114 atoms): 1,905 to 2,302 s each on 32 vCPUs (AMD EPYC).", "TASK single point of a capacitor in VASP (114 atoms): 1,017 s on 32 vCPUs (AMD EPYC).", "r²SCAN+rVV10 band edges and Berry phase of a crystal that repeats the film's middle in VASP (12 atoms): 120 s on 32 vCPUs (AMD EPYC)."]}